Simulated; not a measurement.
{"reaction": "TiF4 + GeH4 → TiHF3 + GeH3F", "what": "Exchange of ligands in the gas: F on Ti changes places with H on the Ge of GeH4.", "about": "One reaction of two uncharged molecules in the gas. The first is a precursor for atomic layer or chemical vapour deposition, a fragment of one or the product of its earlier exchanges, and the other a co-reactant, etchant, by-product or radical that it may meet. Such reactions run where doses overlap, and are only analogues of those on a surface. The reaction was listed by rule, so the same pair may react faster in another way, and its molecules may never have been made. Each is taken as a monomer, though some, such as BH3 and many of Al's, dimerise. Formulas show which atoms are joined, and no multiple bonds.", "method": {"program": "PySCF 2.15.1, in Gaussian basis sets with density fitting. Elements beyond Kr have scalar-relativistic core potentials, and lighter ones no relativity.", "search": "The learned potential OrbMol-v2 searched each molecule's shapes, conformers and spins. It sought the path from random guesses with the bonds half made, and by drawing the free molecules together, and followed each saddle down on both sides. Isomers of one complex are taken to interconvert freely.", "structures": "The lowest few forms of each molecule and the lowest path's saddles were relaxed in ωB97X-D3(BJ), in def2-TZVP with def2-SVP on C and H. So were that path's intermediates, and the reactants' complex and the deepest one where the potential binds them by over 34 kJ/mol, in one whole spin. That functional also gave the harmonic vibrations (by finite differences), the dipoles, the Mayer bond orders and the Hirshfeld charges, whose free atoms are spherical, spin-restricted Hartree–Fock ones.", "energies": "Single points on those structures in def2-TZVPD, with no counterpoise correction. ωB97M-V is the main method, and each molecule has the spin that is lowest in it. Open shells are unrestricted, and so is a singlet saddle, pair's complex or molecule with a partly filled d shell, where ωB97X-D3(BJ) finds that lower. Those states were tested for stability only in that functional, from which the others start. The d⁰ molecules of Cr, Ru and Os were tested too, unless a doubt says otherwise, but are taken as open shells only where all four functionals prefer that by 8 kJ/mol or more, since exact exchange favours it. Other singlet molecules are restricted and untested. r²SCAN has no exact exchange, and usually puts barriers too low. Spin–orbit coupling is left out, but for the levels of free O, OH and halogen atoms, which are from separate first-order PBE0 runs in our DFT code.", "CCSD(T)": "On restricted Hartree–Fock orbitals with a frozen core, in def2-TZVPP, plus MP2's change on going to def2-QZVPP. It isn't extrapolated to a complete basis. Transition metals' outer s and p shells, and the d shells of Ga to Br and In to I, are correlated in these valence bases with no counterpoise correction, which overbinds their saddles and complexes (by up to 26 kJ/mol, or 39%, in a few tests in MP2).", "thermal_terms": "Ideal gases at 1 bar, of rigid rotors with unscaled harmonic vibrations, each in one conformer. The entropy of modes under about 100 cm⁻¹ is damped by Grimme's formula. All the methods share these terms.", "rates": "Transition-state theory from the free reactants over each saddle, with Eckart's tunnelling. That is in series with their meeting, as hard spheres 5 Å across, and with the products' parting, by detailed balance with such a meeting (or for a single product, with its falling apart at kT/h). They're forward rates, in the limit of high pressure, with any complex in a steady state. An error of 10 kJ/mol changes one eightfold at 300 °C. The shared entropies' error can be tenfold too, and isn't in the spread."}, "known_errors": ["Against measurements on small molecules, ωB97M-V missed three of our five marks. Its reaction enthalpies are off by 7 kJ/mol on average (8%) in 27 cases with no transition metal, which passed, and by 20 (24%) in 14 with one, which missed. Its 16 rates of abstraction are off threefold on average, which passed. Its 12 other rates are off twentyfold, and their changes between like cases by 106%, which missed. The worst are its only two of transition metals: Ti(NMe2)4 with NH3 is ten million times too slow, for no known reason, and Fe(CO)4 with H2, which changes spin, 20,000 times too fast. Its 20 activation energies are off by 7 kJ/mol (42%), which missed. In that order CCSD(T), which lacks that Ti case, is off by 6%, 16%, elevenfold, eightfold and 21%. Four more cases have no calculated rate. Nearly all the rates are of silanes and germanes, and none is of Mo, W, Ru, Rh or Ir, nor of an exchange between centres, a silylation, an addition to an oxo or a transfer of O.", "In 47 random cases with a rate, most of them small, a separate search from other random starts gave one over ten times higher in 1 (2%), by 300,000 times, and over ten times lower in 2.", "DFT refines only the potential's lowest saddle for a stage, unless that fails. "], "molecules": {"TiF4": {"spin": "singlet", "reacting_bonds": ["Ti–F 1.74 Å, order 0.98"], "dipole_D": 0.0, "symmetry_number": 12}, "GeH4": {"spin": "singlet", "reacting_bonds": ["Ge–H 1.53 Å, order 0.96"], "charges_e": ["Ge +0.24"], "dipole_D": 0.0, "symmetry_number": 12}, "TiHF3": {"spin": "singlet", "reacting_bonds": ["Ti–H 1.67 Å, order 0.97"], "dipole_D": 0.28, "symmetry_number": 3}, "GeH3F": {"spin": "singlet", "reacting_bonds": ["Ge–F 1.75 Å, order 0.92"], "charges_e": ["Ge +0.41"], "dipole_D": 2.18, "symmetry_number": 3}}, "reaction_enthalpy_at_298_K_kJ_mol": {"ωB97M-V": 136.2, "PW6B95-D3(BJ)": 140.7, "PBE0-D3(BJ)": 146.6, "r²SCAN-D4": 157.5, "CCSD(T)": 143.6, "range": "21.3 kJ/mol, 15% of their mean size", "signs": "agree"}, "of_which_zero_point_kJ_mol": -0.8, "reaction_entropy_at_298_K_J_mol_K": 27.2, "ωB97M-V_reaction_free_energy_at_1_bar_kJ_mol": {"100 °C": 126.1, "200 °C": 123.3, "300 °C": 120.6, "400 °C": 117.8}, "paths": [{"whole_spin": "singlet", "tries": 192, "path": "The lowest found. A lower one may exist.", "stages": [{"saddle_between": "the reactants' complex and the products' complex, by descents in DFT", "imaginary_mode_cm-1": "287i", "enthalpy_over_the_free_reactants_at_298_K_kJ_mol": {"ωB97M-V": 137.1, "PW6B95-D3(BJ)": 132.7, "PBE0-D3(BJ)": 135.6, "r²SCAN-D4": 133.9, "CCSD(T)": 137.4, "range": "4.7 kJ/mol, 3% of their mean size", "signs": "agree"}, "of_which_zero_point_kJ_mol": 4.7, "entropy_at_298_K_J_mol_K": -120.3, "parting": ["Ti–F 1.98 Å, order 0.45", "Ge–H 1.84 Å, order 0.36"], "forming": ["Ti–H 1.77 Å, order 0.59", "Ge–F 1.99 Å, order 0.41"], "other_bonds_between_the_two": ["Ti–Ge 3.08 Å, order 0.21"], "charge_on_the_first_reactants_atoms_e": -0.16, "structure_Å": "Ti 0.00 0.00 0.00; F 0.23 -0.51 1.65; F 1.26 0.98 -0.71; F -1.02 1.60 0.56; F 0.20 -1.52 -0.87; Ge -2.70 1.40 -0.50; H -3.21 2.50 0.44; H -3.77 0.29 -0.51; H -2.33 1.93 -1.89; H -1.61 -0.07 -0.74"}], "lowest_complexes_found": [{"what": "the products' complex", "enthalpy_over_the_free_reactants_at_298_K_kJ_mol": {"ωB97M-V": 95.2, "PW6B95-D3(BJ)": 101.1, "PBE0-D3(BJ)": 111.5, "r²SCAN-D4": 115.0, "range": "19.8 kJ/mol, 19% of their mean size", "signs": "agree"}, "entropy_at_298_K_J_mol_K": -108.2, "parting": ["Ti–F 2.21 Å, order 0.22", "Ge–H 3.87 Å, order 0.00"], "forming": ["Ti–H 1.67 Å, order 0.97", "Ge–F 1.80 Å, order 0.70"], "charge_on_the_first_reactants_atoms_e": -0.23}]}], "rates": {"°C": [100, 200, 300, 400], "log10_rate_constant_cm3_per_molecule_and_s": {"ωB97M-V": [-31.9, -27.8, -25.0, -23.0], "PW6B95-D3(BJ)": [-31.3, -27.3, -24.6, -22.7], "PBE0-D3(BJ)": [-31.7, -27.6, -24.9, -22.9], "r²SCAN-D4": [-31.5, -27.4, -24.7, -22.8], "CCSD(T)": [-32.0, -27.8, -25.0, -23.1], "range": [0.7, 0.5, 0.4, 0.4]}, "ωB97M-V_log10_chance_per_collision": [-22.4, -18.3, -15.6, -13.7], "ωB97M-V_limited_at_300_°C_by": "a saddle", "ωB97M-V_tunnelling_factor_at_the_highest_saddle": [1.0, 1.0, 1.0, 1.0]}, "run_times": ["search over shapes, conformers and spins, with the learned potential OrbMol-v2, 4 runs (5 atoms): 10 to 18 s each on 4 vCPUs (AMD EPYC, Intel Xeon).", "ωB97X-D3(BJ) relaxations and vibrations, and single points in four functionals, in PySCF (5 atoms): 105 s on 8 vCPUs (AMD EPYC).", "ωB97X-D3(BJ) relaxations and vibrations, and single points in four functionals, in PySCF, 3 runs (5 atoms): 24 to 113 s each on 4 vCPUs (AMD EPYC, Intel Xeon).", "search for a reaction's path, with the learned potential OrbMol-v2, 2 runs (10 atoms): 143 to 336 s each on 16 vCPUs (AMD EPYC).", "ωB97X-D3(BJ) saddle search and vibrations, and single points in four functionals, in PySCF (10 atoms): 1,119 s on 8 vCPUs (AMD EPYC).", "ωB97X-D3(BJ) relaxation of a complex, its vibrations, and single points in four functionals, in PySCF (10 atoms): 346 s on 8 vCPUs (AMD EPYC).", "CCSD(T) in a triple-zeta basis, and MP2 in that and a quadruple-zeta one, in PySCF (10 atoms): 1,794 s on 16 vCPUs (AMD EPYC).", "CCSD(T) in a triple-zeta basis, and MP2 in that and a quadruple-zeta one, in PySCF, 2 runs (5 atoms): 88 to 162 s each on 8 vCPUs (AMD EPYC).", "CCSD(T) in a triple-zeta basis, and MP2 in that and a quadruple-zeta one, in PySCF, 2 runs (5 atoms): 44 to 47 s each on 4 vCPUs (AMD EPYC, Intel Xeon)."]}